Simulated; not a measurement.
{"material": "I4/mcm Fe₂B(001) on R-3c TeO₃(01-12)", "family": "metals on semiconductors and insulators", "design": {"substrate": "TeO3", "film": "Fe2B", "fit": 1}, "method": "One abrupt interface between two stoichiometric slabs in vacuum, at 0 K, with the film strained to the substrate. Indices are on the axes of each space group's standard setting. Each crystal was relaxed beforehand in r²SCAN+rVV10 in VASP. The learned potential PET-MAD ranked its faces and endings, and with D3 chose the arrangement, and but for magnetic metals and some other magnets set the film's thinning and inner displacements and each slab's far face, which DFT holds as they are. r²SCAN+rVV10 in our DFT code (PAW, 480 eV, dipole correction) relaxed up to 6 Å on each side of the interface, and the same atoms of each slab alone, for up to three pairs of endings. The values are those of the pair with the highest work of separation less the cost of its two cuts, which is the potential's less what the bare slabs gain in DFT. Band edges are those of the unstrained bulk crystals in HSE06, plus any spin–orbit shift from r²SCAN in VASP, lined up by the atoms' potentials in each slab's middle, and followed to the interface along any field there.", "check_against_measurements": {"summary": "The barriers were compared with published measurements on 249 pairs, whatever face was measured and with a pair's two barriers related by its measured gap, and were 0.45 eV off for electrons and 0.53 for holes (root mean square), with the largest misses on wide gaps. Their differences between two substrates under one metal beat predicting none, though for electrons only narrowly without the gaps of over 5 eV, but those between two metals on one substrate didn't: they were 0.44 eV off against 0.38, though 70% of those measured at 0.2 eV or more had the right sign. The works were compared with those of 62 pairs, mostly from liquid drops on ceramics or glass and then raised by 28% (the median by which the solid metals' calculated surface energies exceed their liquids' measured surface tensions), and were 0.76 J/m² too high on average, most of all on nitrides, SiC and diamond, and their differences were worse than predicting none (1.04 against 0.54 J/m²). The dipole is unchecked. Where two metals' barriers were calculated to differ by 0.65 eV or more, the measured difference was typically a third of that, so a ranking of metals is the calculation's, and may not hold in real contacts. The 25 electron barriers that were calculated at 0.6 eV or less, with 1.5 eV or more for holes, were 0.5 eV too low on average. About a fifth of the library was added after this comparison: most of its magnets, ordered alloys and semimetals, every crystal of over 24 atoms, and those with Pr, Nd or a noble gas. Eleven electron barriers with those metals, seven of them Cr's, were then 0.77 eV off, or 0.43 without Cr on BN, which was 2.2 eV too low. Three more were stopped unfinished.", "properties": {"electron barrier": {"bar": "missed, with an error in a change of substrate of 0.63 eV, against a bar of 0.40 and 1.31 for predicting no change", "least_change_taken_as_resolved": "0.65 eV"}, "hole barrier": {"bar": "missed, with an error in a change of substrate of 0.80 eV, against a bar of 0.40 and 1.71 for predicting no change", "least_change_taken_as_resolved": "0.8 eV"}}, "failed": {"a barrier's change between two metals on one substrate": "an error of 0.44 eV, against a bar of 0.40 and 0.38 for predicting no change", "work of separation": "an error in a change of 1.04 J/m², against a bar of 0.45 and 0.54 for predicting no change"}}, "known_limit": "Against measurements of liquid metals on crystals with a gap, this method's works of separation did worse than predicting no change. They are those of ideal, clean faces, and can be many times the measured ones, above all on diamond, SiC and nitrides. Our DFT code often warns that a k-mesh, which is shifted off Γ, lacks the crystal's symmetry. For 107 bulk crystals with that warning, the HSE06 gaps were within 0.1 eV of VASP's. Its effect on the slabs is untested.", "warnings": ["Nothing tests how far the two crystals would react in time, or whether this interface could be grown. Other faces, endings or oxygen contents can give very different values."], "caution": "Some of these results are doubtful; see the notes after them.", "substrate": {"formula": "TeO3", "space_group": "R-3c", "lattice_lengths_A": [4.883, 4.883, 13.041], "face": "(01-12)", "cells_in_the_ending": 1, "outer_planes_before_relaxing": "O, O₂ at 1.3 Å, Te₂ at 1.8 Å, O₂ at 2.3 Å (the cut goes through a plane of O₂, and leaves it partly filled, with O)", "on_the_relaxed_bare_face": "each element's outermost atom lies at a depth of 0.0 Å for O and 1.7 Å for Te", "hse06_gap_eV": 3.15, "r2scan_rvv10_gap_without_spin_orbit_coupling_eV": 2.13, "spin_orbit_coupling_included": true, "bare_ionisation_energy_eV": 11.16, "bare_electron_affinity_eV": 8.01}, "film": {"formula": "Fe2B", "space_group": "I4/mcm", "lattice_lengths_A": [5.081, 5.081, 4.226], "face": "(001)", "cells_in_the_ending": 1, "outer_planes_before_relaxing": "B₂, Fe₄ at 1.1 Å, B₂ at 2.1 Å", "on_the_relaxed_bare_face": "each element's outermost atom lies at a depth of 0.0 Å for B and 0.7 Å for Fe", "note": "The lattice lengths are the unstrained crystal's, and the bare levels the strained film's.", "bare_work_function_eV": 5.42}, "fit": "1 cell of Fe₂B(001) on 1 of TeO₃(01-12), with [100] along [2-1-10], in 25.3 Å² and 84 atoms; the film is strained by +2.0% and −3.9% in the plane and +1.1% along its normal", "values": {"electron_barrier_eV": -0.18, "hole_barrier_eV": 3.33, "work_of_separation_J_per_m2": 5.43, "shortest_distance_across_A": 1.34, "interface_dipole_eV": -2.41}, "standard_errors": {"electron_barrier_eV": 0.2, "hole_barrier_eV": 0.2, "interface_dipole_eV": 0.2}, "definitions": {"electron_barrier_eV": "The substrate's conduction edge less the Fermi level.", "hole_barrier_eV": "The Fermi level less the substrate's valence edge.", "work_of_separation_J_per_m2": "The energy to part the interface into two relaxed slabs, with the film still strained.", "shortest_distance_across_A": "The shortest distance between an atom of the substrate and one of the film.", "interface_dipole_eV": "How far joining raises the film's levels against the substrate's, from where a common vacuum level puts them.", "standard_errors": "Rough allowances for tied endings, a field in a slab, charge in r²SCAN's bands or a semimetal's gap on the k-mesh. They aren't statistical, and leave out the method's own error."}, "search": ["the learned potential PET-MAD, with D3's dispersion, relaxed 32 placings of 3 pairs of endings, and has a work of separation of 6.49 J/m² for this one", "TeO₃ ends, before relaxing and in one cell of its face, in O, O₂ at 1.3 Å, Te₂ at 1.8 Å, O₂ at 2.3 Å (the cut goes through a plane of O₂, and leaves it partly filled, with O)", "Fe₂B ends, before relaxing and in one cell of its face, in B₂, Fe₄ at 1.1 Å, B₂ at 2.1 Å", "the potential has no spin, and was given Cr in place of Fe", "in the search, ferromagnetic Fe₂B kept its bulk's structure throughout"], "other_endings": ["in the same DFT with Fe₂B ending in Fe₄, B₂ at 1.1 Å, Fe₄ at 2.1 Å, which ranks 0.96 J/m² behind: electron barrier 0.15 eV, hole barrier 2.99 eV, dipole −3.33 eV and work of separation 5.24 J/m², with a bare work function of 4.83 eV for Fe₂B and Fe–O nearest across (its joined cell's furthest atom, of O, moved 2.39 Å; less sure, for states deep in a bare slab's gap, a rearranged joined cell and the start of a reaction or of mixing)"], "bonding": "shortest distance across 1.34 Å (B–O, the film's atom first); contacts within 1.17 times their covalent radii and 0.7 Å of both atoms' shortest: B–O 11.9 per nm² at 1.34–1.39 Å, Fe–O 7.9 per nm² at 1.99–2.04 Å", "structure": {"cell_A": [[4.883, 0.0, 0.0], [0.0, 5.181, 0.0], [0.0, 0.0, 48.0]], "symbols": "O O O Te Te O O O O O O Te Te O O O O O O Te Te O O O O O O Te Te O O O O O O Te Te O O O O O O Te Te O O O Fe Fe Fe Fe B B Fe Fe Fe Fe B B Fe Fe Fe Fe B B Fe Fe Fe Fe B B Fe Fe Fe Fe B B Fe Fe Fe Fe B B", "substrate_atoms": 48, "positions_from_the_learned_potential_A": [[1.81, 4.13, 6.95], [4.14, 5.04, 8.22], [3.47, 2.42, 8.12], [2.45, 4.05, 8.62], [4.87, 1.45, 8.97], [0.91, 3.06, 9.35], [1.65, 0.57, 9.26], [4.09, 1.29, 10.66], [3.14, 3.9, 10.49], [1.57, 2.1, 11.83], [0.86, 4.71, 11.81], [0.0, 1.15, 12.4], [2.44, 3.75, 12.32], [3.32, 0.19, 12.88], [4.01, 2.78, 12.88], [1.76, 3.6, 14.15], [0.69, 1.01, 14.15], [4.01, 4.43, 15.43], [3.32, 1.84, 15.43], [2.44, 3.46, 15.93], [0.0, 0.87, 15.93], [0.88, 2.49, 16.43], [1.56, 5.08, 16.43], [4.2, 0.72, 17.7], [3.13, 3.31, 17.7], [1.56, 1.55, 18.98], [0.88, 4.14, 18.98], [0.0, 0.58, 19.48], [2.44, 3.17, 19.48], [3.32, 4.79, 19.98], [4.01, 2.2, 19.98], [1.76, 3.02, 21.25], [0.69, 0.43, 21.25], [4.01, 3.85, 22.53], [3.32, 1.26, 22.53], [2.43, 2.88, 23.02], [0.01, 0.3, 23.0], [0.87, 1.91, 23.6], [1.57, 4.51, 23.59], [4.18, 0.22, 24.84], [3.05, 2.74, 24.92], [1.76, 0.57, 26.08], [0.66, 3.31, 25.96], [0.0, 5.04, 26.54], [2.19, 2.38, 26.6], [3.93, 3.84, 28.84], [0.45, 1.73, 27.94], [1.52, 4.57, 28.78], [1.1, 5.1, 41.05], [4.35, 3.37, 41.05], [1.91, 2.51, 41.05], [3.54, 0.78, 41.05], [0.28, 1.64, 39.98], [2.73, 4.23, 39.98], [3.54, 2.51, 38.92], [1.91, 0.78, 38.92], [4.35, 5.1, 38.92], [1.1, 3.37, 38.92], [2.73, 4.23, 37.85], [0.28, 1.64, 37.85], [1.1, 5.1, 36.78], [4.35, 3.37, 36.78], [1.91, 2.51, 36.78], [3.54, 0.78, 36.78], [0.28, 1.64, 35.71], [2.73, 4.23, 35.71], [3.54, 2.51, 34.65], [1.91, 0.78, 34.65], [4.35, 5.1, 34.65], [1.1, 3.37, 34.65], [2.73, 4.23, 33.58], [0.28, 1.64, 33.58], [1.1, 5.1, 32.51], [4.35, 3.37, 32.51], [1.91, 2.51, 32.51], [3.54, 0.78, 32.51], [0.28, 1.64, 31.44], [2.73, 4.23, 31.44], [3.54, 2.51, 30.38], [1.91, 0.78, 30.38], [4.35, 5.1, 30.38], [1.1, 3.37, 30.38], [2.73, 4.23, 29.31], [0.28, 1.64, 29.31]], "relaxed_positions_A": [[1.81, 4.13, 6.95], [4.14, 5.04, 8.22], [3.47, 2.42, 8.12], [2.45, 4.05, 8.62], [4.87, 1.45, 8.97], [0.91, 3.06, 9.35], [1.65, 0.57, 9.26], [4.09, 1.29, 10.66], [3.14, 3.9, 10.49], [1.57, 2.1, 11.83], [0.86, 4.71, 11.81], [0.0, 1.15, 12.4], [2.44, 3.75, 12.32], [3.32, 0.19, 12.88], [4.01, 2.78, 12.88], [1.76, 3.6, 14.15], [0.69, 1.01, 14.15], [4.01, 4.43, 15.43], [3.32, 1.84, 15.43], [2.44, 3.46, 15.93], [0.0, 0.87, 15.93], [0.88, 2.49, 16.43], [1.56, 5.08, 16.43], [4.2, 0.72, 17.7], [3.13, 3.31, 17.7], [1.56, 1.55, 18.98], [0.88, 4.14, 18.98], [0.0, 0.58, 19.48], [2.44, 3.17, 19.48], [3.32, 4.79, 19.98], [4.01, 2.2, 19.98], [1.76, 3.02, 21.25], [0.69, 0.43, 21.25], [4.01, 3.85, 22.53], [3.32, 1.26, 22.53], [2.44, 2.88, 23.04], [0.0, 0.29, 23.02], [0.88, 1.91, 23.53], [1.57, 4.5, 23.53], [4.24, 0.19, 24.82], [3.04, 2.75, 24.87], [1.75, 0.6, 25.99], [0.68, 3.27, 25.88], [0.1, 4.97, 26.56], [2.19, 2.38, 26.6], [3.81, 4.2, 29.02], [0.48, 1.76, 27.91], [1.58, 4.23, 28.22], [1.02, 5.33, 41.13], [4.28, 3.6, 41.13], [1.83, 2.74, 41.13], [3.47, 1.01, 41.13], [0.21, 1.87, 40.07], [2.65, 4.46, 40.07], [3.47, 2.74, 39.0], [1.83, 1.01, 39.0], [4.28, 5.33, 39.0], [1.02, 3.6, 39.0], [2.65, 4.46, 37.93], [0.21, 1.87, 37.93], [1.02, 5.33, 36.86], [4.28, 3.6, 36.86], [1.83, 2.74, 36.86], [3.47, 1.01, 36.86], [0.21, 1.87, 35.79], [2.65, 4.46, 35.79], [3.47, 2.74, 34.73], [1.83, 1.01, 34.73], [4.28, 5.33, 34.73], [1.02, 3.6, 34.73], [2.64, 4.46, 33.66], [0.21, 1.88, 33.64], [0.99, 5.31, 32.62], [4.26, 3.6, 32.58], [1.85, 2.76, 32.58], [3.44, 0.99, 32.61], [0.22, 1.87, 31.64], [2.61, 4.46, 31.58], [3.56, 2.73, 30.41], [1.86, 1.0, 30.57], [4.25, 5.53, 30.43], [1.04, 3.52, 30.36], [2.52, 4.71, 29.09], [0.48, 1.7, 29.25]], "largest_force_eV_per_A": 0.06}, "notes_on_the_results": {"warnings": ["Alone, the slab of TeO₃ has states deep in its gap, as a face that isn't fully reconstructed does. Its bare levels, the dipole and the work may therefore be far from a real surface's, and so may the line-up where the crystals hardly bond.", "The Fermi level has reached r²SCAN's own conduction band, whose carriers hold it back, so the barriers are less sure. The edges are read just behind the relaxed atoms.", "A negative barrier's size isn't reliable, since the edges were corrected after the charge had settled, and the k-mesh misses the band's extremum. It means that there is little or no barrier, and that the other is about the gap.", "The joined cell has rearranged, moving an atom of O in TeO₃ by 2.0 Å, and another search could end elsewhere.", "The crystals have begun to react or mix, and the values include that. These atoms have lost at least half of their shortest bonds to their own crystal, and are bonded to the other: 1 O of TeO₃ (from Te to B)."]}, "run_times": ["structure search with the learned potential PET-MAD and D3 (84 atoms): 291 s on 16 vCPUs (Intel Xeon).", "r²SCAN+rVV10 potentials and edges of a bulk crystal in our DFT code (8 atoms): 7 s on 16 vCPUs (Intel Xeon).", "HSE06 band edges of a bulk crystal in our DFT code (8 atoms): 11 s on 16 vCPUs (AMD EPYC).", "r²SCAN+rVV10 relaxation of a slab in our DFT code, 7 runs (36 to 84 atoms): 84 to 3,836 s each on 16 vCPUs (AMD EPYC, Intel Xeon).", "r²SCAN+rVV10 single point of a slab in our DFT code, 5 runs (36 to 84 atoms): 51 to 482 s each on 16 vCPUs (AMD EPYC)."]}